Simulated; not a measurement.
{"property": "local vibrational modes of a defect", "host": "Hf₀.₅Zr₀.₅O₂ in hafnia's polar orthorhombic form, with Hf and Zr in alternate (001) planes", "formula": "HfZrO4", "defect": "C on a site of O paired with Ga on a site of Hf", "symbol": "C_O–Ga_Hf", "charge": "+1", "space_group_of_the_host": "Pc", "series": ["Local modes of C on a site of O paired with another defect, in Hf₀.₅Zr₀.₅O₂ in hafnia's polar orthorhombic form, with Hf and Zr in alternate (001) planes", "Local modes of C_O–Ga_Hf in Hf₀.₅Zr₀.₅O₂ in hafnia's polar orthorhombic form, with Hf and Zr in alternate (001) planes, by charge", "Local modes of C_O–Ga_Hf(+1) across hosts"], "method": "Every value is calculated by DFT, and not measured, in the plane-wave PAW program VASP 6.6.1, and is in the meta-GGA r²SCAN unless it's under another method's name. The cell has 96 sites, on the lattice of r²SCAN in our DFT code, with one mean-value k-point, a cutoff of 500 eV and the PAW files C_GW_new, Ga_d_GW, Hf_sv_GW, O_GW_new and Zr_sv_GW. Its charge has a uniform background, and its forces no correction for that. Each run began with a rough one in PBEsol, from neutral atoms, whose mismatch in charge can set off a BRMIX warning there. The form and spin that it starts from were the lowest at this charge in HSE06, in a search of many sites, shapes and spins in our DFT code, on an earlier build, in which this charge is stable for some Fermi levels. That leaves out states whose carrier spreads into the host's bands. Such a search misses a lower form in about 4% of cases. r²SCAN relaxed that start, and moved the light atom (C#1) by ±0.02 Å along three axes. The other force constants began as the perfect supercell's in r²SCAN, with guessed springs for new bonds. Those that a local mode needs were then calculated, by further moves along it, until at least 95% of it lay along calculated moves. That analysis is by our own code. To compare methods, the screened hybrid HSE06 and the GGAs PBEsol and RPBE were each set to relax the defect in that cell, and to move it there along the highest of those modes, up to three (only the highest of a degenerate set), allowing for a small change in their shape. All keep that one lattice. Each method's own would change its values. There is no dispersion term, spin–orbit coupling, temperature or zero-point expansion of the lattice.", "lab_check": "For modes of heavier atoms, r²SCAN passed a check against 45 measured lines in semiconductors, with none in an oxide. It found no mode for one. Its harmonic values of the rest were 2.0% off on average and 9% at worst, and its changes between defects in one host were 8% off, with the right sign in 269 of the 270 that were over 3%. HSE06 was about 2% off, and PBEsol and RPBE 3 to 4% too low. Over both H and heavier atoms, 45 isotope shifts were 4.6% off. Most of the measured lines were read in abstracts, reviews and tables, and no mode in a gap of the host's bands was among them.", "known_error": "In 95 defects in oxides, nitrides and other crystals with wide gaps, a cell of about twice this size changed local modes by 0.5% on average and 2.6% at most, but for one that relaxed otherwise. A 2×2×2 k-mesh changed those of about 120 defects by 0.2% on average and 3% at most. Harder PAW files at 950 eV changed 115 defects' modes by 0.5% on average and 7% at most. Moving every atom changed three defects' by at most 0.2%. A mode near a band's edge can count as local in one cell and not in another, and one can be missed if it's weakly localised, above all in a gap, or if it lies mostly on a displaced neighbour. Under 1,000 cm⁻¹ HSE06's values, which come from its forces, are now and then rough. ", "definitions": "A local mode here lies outside the perfect crystal's phonon bands (over 1% above their top, or in a gap and 2.5% clear of them), and has at least 30% of its kinetic energy on the light atoms and their neighbours. The defect's other atoms may have modes of their own, which are given apart, and only where they were calculated and lie over 2% above the bands. The point group is that of the atoms within about 3 Å of the defect, to 0.05 Å. Modes that it makes degenerate are given as one, at their mean, since the cell's shape and its k-points can split them, and can lower the point group too. Wavenumbers are harmonic unless they're called anharmonic, and are for each element's commonest isotope. Whether a mode shows in infrared absorption or Raman scattering isn't calculated. A light atom's force constants and own wavenumbers are with every other atom held, along its three principal axes, and aren't lines of a spectrum. Its quartiles are those of the wavenumbers among which its kinetic energy along that axis is shared once all atoms move. Inside the host's bands these are rough, since they rest mostly on the perfect crystal's force constants, and are no sharp lines. A small v is a vacancy.", "structure_in_r²SCAN": {"shape": "One C lies between the sites, with 2 O at 1.45 to 1.50 Å, 1 Ga at 1.93 Å and 2 Zr at 2.35 to 2.78 Å. One Ga lies 0.47 Å from a 7-fold site of Hf, with 4 O at 1.86 to 2.06 Å and 1 C at 1.93 Å. A 4-fold site of O is empty, 1.52 Å from the C and 2.44 Å from the Ga. Those two atoms are 1.93 Å apart.", "point_group": "C1", "atoms_Å": {"C#1": "0.000 0.000 0.000", "O#2": "0.383 -1.161 0.786", "O#3": "1.242 0.838 0.013", "Ga#4": "-0.094 -0.589 -1.839", "Zr#5": "-0.268 1.956 1.278", "Zr#6": "2.403 -0.526 1.297"}, "largest_force_left_eV/Å": 0.01}, "electrons_in_r²SCAN": {"net_spin_μB": 0, "least_gap_within_one_spin_at_the_k_point_eV": 2.72, "energies_of_other_net_spins_above_it_unrelaxed_eV": {"2 μB": 2.66}}, "top_of_the_host's_phonon_bands_in_r²SCAN": "784 cm⁻¹, from the force constants of a perfect cell of 144 sites. Those lack the long-range field of the longest longitudinal optical waves, which may lie higher, or in a gap. Without that field a gap among the optical bands can also close, and a mode in it then isn't listed.", "local_modes": [{"r²SCAN_wavenumber_cm⁻¹": 939, "degeneracy": 1, "lies": "20% above the host's phonon bands", "shares_of_its_kinetic_energy": {"C#1": 0.69, "O#2": 0.21, "O#3": 0.07}, "moves_for_a_longest_of_1": {"C#1": "-0.54 0.16 -0.83", "O#2": "0.20 -0.31 0.29", "O#3": "0.26 0.06 0.08", "Ga#4": "0.00 0.03 0.06"}, "changes_of_bonds_with_those_moves": {"C#1–O#2": 1.18, "C#1–O#3": 0.61, "C#1–Ga#4": -0.83, "C#1–Zr#5": 0.26, "C#1–Zr#6": 0.89}, "isotopes_in_r²SCAN": [{"change": "¹³C in place of ¹²C at C#1", "wavenumber_cm⁻¹": 914, "shift_cm⁻¹": -24.9}, {"change": "¹⁸O in place of ¹⁶O at O#2", "wavenumber_cm⁻¹": 929, "shift_cm⁻¹": -10.0}], "by_method_cm⁻¹": {"r²SCAN": 939, "HSE06": 978, "PBEsol": 940, "RPBE": 925}, "methods'_range_as_%_of_their_mean": 5.6}, {"r²SCAN_wavenumber_cm⁻¹": 799, "degeneracy": 1, "lies": "2% above the host's phonon bands, but so near them that the longest longitudinal optical waves, which the cell lacks, may reach it", "motion": "C#1 moves to and fro between O#2 and Zr#5, lengthening one distance as it shortens the other: an asymmetric stretch.", "shares_of_its_kinetic_energy": {"C#1": 0.48, "O#2": 0.2, "O#3": 0.04}, "moves_for_a_longest_of_1": {"C#1": "0.15 0.93 0.34", "O#2": "-0.04 -0.51 0.23", "O#3": "-0.22 -0.10 -0.04", "Ga#4": "0.01 0.01 -0.06"}, "changes_of_bonds_with_those_moves": {"C#1–O#2": 1.04, "C#1–O#3": -0.89, "C#1–Ga#4": 0.67, "C#1–Zr#5": -0.98, "C#1–Zr#6": -0.11}, "isotopes_in_r²SCAN": [{"change": "¹³C in place of ¹²C at C#1", "no_value": "It then mixes with other modes, or no longer counts as local."}, {"change": "¹⁸O in place of ¹⁶O at O#2", "no_value": "It then mixes with other modes, or no longer counts as local."}], "by_method_cm⁻¹": {"r²SCAN": 799, "HSE06": 841, "PBEsol": 807, "RPBE": 792}, "methods'_range_as_%_of_their_mean": 6.0}], "light_atoms_in_r²SCAN": [{"atom": "C#1", "neighbours_Å": {"O#2": 1.453, "O#3": 1.498, "Ga#4": 1.933, "Zr#5": 2.352, "Zr#6": 2.781}, "principal_axes": [{"axis": "0.45 0.06 0.89", "force_constant_eV/Å²": 30.8, "own_wavenumber_cm⁻¹": 836, "quartiles_cm⁻¹": [770, 940, 940]}, {"axis": "-0.40 0.91 0.14", "force_constant_eV/Å²": 20.7, "own_wavenumber_cm⁻¹": 685, "quartiles_cm⁻¹": [550, 740, 800]}, {"axis": "0.80 0.42 -0.43", "force_constant_eV/Å²": 15.3, "own_wavenumber_cm⁻¹": 589, "quartiles_cm⁻¹": [390, 650, 700]}]}], "bonds_by_method_Å": {"mean from C#1 to O#2 and O#3": {"r²SCAN": 1.476, "HSE06": 1.462, "PBEsol": 1.462, "RPBE": 1.479}}, "host_crystal": {"primitive_cell_Å": ["0.0000 5.0511 0.0000", "-0.0077 0.0000 5.0781", "5.2654 0.0000 -0.0080"], "supercell_matrices": {"96 sites": [[0, 0, 2], [1, 2, 0], [-2, 0, 1]]}}, "run_times": ["r²SCAN relaxation, force constants and local modes, in VASP, in the small cell (96 atoms): 2,454 s on 16 vCPUs (AMD EPYC).", "HSE06 relaxation and displacements, in VASP, in the small cell (96 atoms): 6,051 s on 32 vCPUs (Intel Xeon).", "PBEsol relaxation and displacements, in VASP, in the small cell (96 atoms): 1,120 s on 16 vCPUs (AMD EPYC).", "RPBE relaxation and displacements, in VASP, in the small cell (96 atoms): 772 s on 16 vCPUs (AMD EPYC).", "r²SCAN single point at another spin, in VASP, in the small cell (96 atoms): 428 s on 16 vCPUs (AMD EPYC)."]}